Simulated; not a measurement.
{"series": "Ordered monolayers: R = butyl; bare GaN(10-10); 2.43 molecules per nm²", "what_changes": "the head", "about": "These values are gathered from the members' own records, and the series may have further members that aren't given here. A pair of members is compared in the methods that have both. The methods disagree on it if two put it in opposite orders, each by more than any stated margin, and it's otherwise too close to tell if one is within that margin. Signs are counted likewise. A percentage is null where the mean size is within the margin. Agreement between methods doesn't show that they're right.", "quantities": [{"quantity": "the energy of the equation, per molecule, in eV", "methods_and_checks": ["Plane-wave PAW DFT in VASP 6.6.1, at 0 K with no vibrations. rev-vdW-DF2 relaxed the structures, and r²SCAN+rVV10, optB88-vdW and BEEF-vdW are single points on those. These calculations missed our marks against measured monolayers, as their changes of work function are off by 69 to 87%, mostly too negative, and their energies are unchecked. A second, harder search of 55 random layers found a packing over 0.1 eV lower for 3 of them, by up to 0.3 eV (16%). It moved their changes of work function, which depend strongly on the packing, by about 0.14 eV (12%) on average, and by up to 1.6 eV."], "members": [{"member": "R–COOH → RCOO* + H*", "rev-vdW-DF2": -3.7, "r²SCAN+rVV10": -4.04, "optB88-vdW": -3.96, "BEEF-vdW": -3.41}, {"member": "R–OH → RO* + H*", "rev-vdW-DF2": -2.65, "r²SCAN+rVV10": -2.88, "optB88-vdW": -2.87, "BEEF-vdW": -2.4}, {"member": "R–PO(OH)₂ → RPO₃H* + H*", "note": "Protons moved as it relaxed. In each cell the molecules have given 4 to the face, where by the equation they give 2. The values are of the relaxed structure.", "rev-vdW-DF2": -5.35, "r²SCAN+rVV10": -5.78, "optB88-vdW": -5.65, "BEEF-vdW": -4.96}, {"member": "R–SH → RS* + H*", "rev-vdW-DF2": -3.0, "r²SCAN+rVV10": -3.23, "optB88-vdW": -3.19, "BEEF-vdW": -2.69}, {"member": "R–SO₃H → RSO₃* + H*", "rev-vdW-DF2": -4.01, "r²SCAN+rVV10": -4.39, "optB88-vdW": -4.29, "BEEF-vdW": -3.71}], "agreement": {"margin": 0.1, "all methods": {"on_each_member's_sign": {"agree": 5, "disagree": 0}, "on_each_pair's_order": {"agree": 10, "disagree": 0}}, "r²SCAN+rVV10 against rev-vdW-DF2": {"on_each_member's_sign": {"agree": 5, "disagree": 0}, "on_each_pair's_order": {"agree": 10, "disagree": 0}, "mean_difference": -0.322, "mean_absolute_difference_as_percent_of_the_mean_size": 8.6, "mean_absolute_difference_in_changes_between_members_as_percent_of_their_mean_size": 8.6}, "optB88-vdW against rev-vdW-DF2": {"on_each_member's_sign": {"agree": 5, "disagree": 0}, "on_each_pair's_order": {"agree": 10, "disagree": 0}, "mean_difference": -0.25, "mean_absolute_difference_as_percent_of_the_mean_size": 6.7, "mean_absolute_difference_in_changes_between_members_as_percent_of_their_mean_size": 4.4}, "BEEF-vdW against rev-vdW-DF2": {"on_each_member's_sign": {"agree": 5, "disagree": 0}, "on_each_pair's_order": {"agree": 10, "disagree": 0}, "mean_difference": 0.308, "mean_absolute_difference_as_percent_of_the_mean_size": 8.2, "mean_absolute_difference_in_changes_between_members_as_percent_of_their_mean_size": 4.7}}}, {"quantity": "the change of work function, in eV", "methods_and_checks": ["Plane-wave PAW DFT in VASP 6.6.1, at 0 K with no vibrations. rev-vdW-DF2 relaxed the structures, and r²SCAN+rVV10, optB88-vdW and BEEF-vdW are single points on those. These calculations missed our marks against measured monolayers, as their changes of work function are off by 69 to 87%, mostly too negative, and their energies are unchecked. A second, harder search of 55 random layers found a packing over 0.1 eV lower for 3 of them, by up to 0.3 eV (16%). It moved their changes of work function, which depend strongly on the packing, by about 0.14 eV (12%) on average, and by up to 1.6 eV."], "members": [{"member": "R–COOH → RCOO* + H*", "rev-vdW-DF2": -1.37, "r²SCAN+rVV10": -1.36, "optB88-vdW": -1.36, "BEEF-vdW": -1.28}, {"member": "R–OH → RO* + H*", "rev-vdW-DF2": -0.51, "r²SCAN+rVV10": -0.47, "optB88-vdW": -0.5, "BEEF-vdW": -0.4}, {"member": "R–PO(OH)₂ → RPO₃H* + H*", "note": "Protons moved as it relaxed. In each cell the molecules have given 4 to the face, where by the equation they give 2. The values are of the relaxed structure.", "rev-vdW-DF2": 0.5, "r²SCAN+rVV10": 0.62, "optB88-vdW": 0.52, "BEEF-vdW": 0.68}, {"member": "R–SH → RS* + H*", "rev-vdW-DF2": -0.88, "r²SCAN+rVV10": -0.85, "optB88-vdW": -0.86, "BEEF-vdW": -0.77}, {"member": "R–SO₃H → RSO₃* + H*", "rev-vdW-DF2": -0.27, "r²SCAN+rVV10": -0.21, "optB88-vdW": -0.26, "BEEF-vdW": -0.17}], "agreement": {"margin": 0.3, "all methods": {"on_each_member's_sign": {"agree": 4, "disagree": 0, "too_close_to_tell": 1}, "on_each_pair's_order": {"agree": 9, "disagree": 0, "too_close_to_tell": 1}}, "r²SCAN+rVV10 against rev-vdW-DF2": {"on_each_member's_sign": {"agree": 4, "disagree": 0, "too_close_to_tell": 1}, "on_each_pair's_order": {"agree": 9, "disagree": 0, "too_close_to_tell": 1}, "mean_difference": 0.052, "mean_absolute_difference_as_percent_of_the_mean_size": 7.4, "mean_absolute_difference_in_changes_between_members_as_percent_of_their_mean_size": 5.7}, "optB88-vdW against rev-vdW-DF2": {"on_each_member's_sign": {"agree": 4, "disagree": 0, "too_close_to_tell": 1}, "on_each_pair's_order": {"agree": 9, "disagree": 0, "too_close_to_tell": 1}, "mean_difference": 0.014, "mean_absolute_difference_as_percent_of_the_mean_size": 2.0, "mean_absolute_difference_in_changes_between_members_as_percent_of_their_mean_size": 0.7}, "BEEF-vdW against rev-vdW-DF2": {"on_each_member's_sign": {"agree": 4, "disagree": 0, "too_close_to_tell": 1}, "on_each_pair's_order": {"agree": 9, "disagree": 0, "too_close_to_tell": 1}, "mean_difference": 0.118, "mean_absolute_difference_as_percent_of_the_mean_size": 16.7, "mean_absolute_difference_in_changes_between_members_as_percent_of_their_mean_size": 4.4}}}]}